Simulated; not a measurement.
{"material": "P6₃/mmc Tc(0001) on P2/c ZnWO₄(010)", "family": "metals on semiconductors and insulators", "design": {"substrate": "ZnWO4", "film": "Tc", "fit": 1}, "method": "One abrupt interface between two stoichiometric slabs in vacuum, at 0 K, with the film strained to the substrate. Indices are on the axes of each space group's standard setting. Each crystal was relaxed beforehand in r²SCAN+rVV10 in VASP. The learned potential PET-MAD ranked its faces and endings, and with D3 chose the arrangement, and but for magnetic metals and some other magnets set the film's thinning and inner displacements and each slab's far face, which DFT holds as they are. r²SCAN+rVV10 in our DFT code (PAW, 480 eV, dipole correction) relaxed up to 6 Å on each side of the interface, and the same atoms of each slab alone, for up to three pairs of endings. The values are those of the pair with the highest work of separation less the cost of its two cuts, which is the potential's less what the bare slabs gain in DFT. Band edges are those of the unstrained bulk crystals in HSE06, plus any spin–orbit shift from r²SCAN in VASP, lined up by the atoms' potentials in each slab's middle, and followed to the interface along any field there.", "check_against_measurements": {"summary": "The barriers were compared with published measurements on 249 pairs, whatever face was measured and with a pair's two barriers related by its measured gap, and were 0.45 eV off for electrons and 0.53 for holes (root mean square), with the largest misses on wide gaps. Their differences between two substrates under one metal beat predicting none, though for electrons only narrowly without the gaps of over 5 eV, but those between two metals on one substrate didn't: they were 0.44 eV off against 0.38, though 70% of those measured at 0.2 eV or more had the right sign. The works were compared with those of 62 pairs, mostly from liquid drops on ceramics or glass and then raised by 28% (the median by which the solid metals' calculated surface energies exceed their liquids' measured surface tensions), and were 0.76 J/m² too high on average, most of all on nitrides, SiC and diamond, and their differences were worse than predicting none (1.04 against 0.54 J/m²). The dipole is unchecked. Where two metals' barriers were calculated to differ by 0.65 eV or more, the measured difference was typically a third of that, so a ranking of metals is the calculation's, and may not hold in real contacts. The 25 electron barriers that were calculated at 0.6 eV or less, with 1.5 eV or more for holes, were 0.5 eV too low on average. About a fifth of the library was added after this comparison: most of its magnets, ordered alloys and semimetals, every crystal of over 24 atoms, and those with Pr, Nd or a noble gas. Eleven electron barriers with those metals, seven of them Cr's, were then 0.77 eV off, or 0.43 without Cr on BN, which was 2.2 eV too low. Three more were stopped unfinished.", "properties": {"electron barrier": {"bar": "missed, with an error in a change of substrate of 0.63 eV, against a bar of 0.40 and 1.31 for predicting no change", "least_change_taken_as_resolved": "0.65 eV"}, "hole barrier": {"bar": "missed, with an error in a change of substrate of 0.80 eV, against a bar of 0.40 and 1.71 for predicting no change", "least_change_taken_as_resolved": "0.8 eV"}}, "failed": {"a barrier's change between two metals on one substrate": "an error of 0.44 eV, against a bar of 0.40 and 0.38 for predicting no change", "work of separation": "an error in a change of 1.04 J/m², against a bar of 0.45 and 0.54 for predicting no change"}}, "known_limit": "Against measurements of liquid metals on crystals with a gap, this method's works of separation did worse than predicting no change. They are those of ideal, clean faces, and can be many times the measured ones, above all on diamond, SiC and nitrides.", "warnings": ["Nothing tests how far the two crystals would react in time, or whether this interface could be grown. Other faces, endings or oxygen contents can give very different values."], "substrate": {"formula": "ZnWO4", "space_group": "P2/c", "lattice_lengths_A": [4.661, 5.689, 4.908], "face": "(010)", "cells_in_the_ending": 1, "outer_planes_before_relaxing": "O₂, Zn at 0.3 Å, W at 1.1 Å, O₂ at 1.6 Å", "on_the_relaxed_bare_face": "each element's outermost atom lies at a depth of 0.0 Å for O, 0.5 Å for Zn and 1.1 Å for W", "hse06_gap_eV": 4.35, "r2scan_rvv10_gap_without_spin_orbit_coupling_eV": 3.26, "spin_orbit_coupling_included": true, "bare_ionisation_energy_eV": 8.18, "bare_electron_affinity_eV": 3.83}, "film": {"formula": "Tc", "space_group": "P6_3/mmc", "lattice_lengths_A": [2.733, 2.733, 4.377], "face": "(0001)", "cells_in_the_ending": 1, "outer_planes_before_relaxing": "Tc, Tc at 2.2 Å", "note": "The lattice lengths are the unstrained crystal's, and the bare levels the strained film's.", "bare_work_function_eV": 4.67}, "fit": "10 cells of Tc(0001) on 3 of ZnWO₄(010), with [1-100] along [001], in 68.6 Å² and 204 atoms; the film is strained by +3.8% and +2.2% in the plane and −1.8% along its normal", "values": {"electron_barrier_eV": 0.39, "hole_barrier_eV": 3.95, "work_of_separation_J_per_m2": 1.49, "shortest_distance_across_A": 2.12, "interface_dipole_eV": 0.45}, "standard_errors": {}, "definitions": {"electron_barrier_eV": "The substrate's conduction edge less the Fermi level.", "hole_barrier_eV": "The Fermi level less the substrate's valence edge.", "work_of_separation_J_per_m2": "The energy to part the interface into two relaxed slabs, with the film still strained.", "shortest_distance_across_A": "The shortest distance between an atom of the substrate and one of the film.", "interface_dipole_eV": "How far joining raises the film's levels against the substrate's, from where a common vacuum level puts them."}, "search": ["the learned potential PET-MAD, with D3's dispersion, relaxed 32 placings, and has a work of separation of 1.76 J/m² for this one", "ZnWO₄ ends, before relaxing and in one cell of its face, in O₂, Zn at 0.3 Å, W at 1.1 Å, O₂ at 1.6 Å", "Tc ends, before relaxing and in one cell of its face, in Tc, Tc at 2.2 Å"], "other_endings": [], "bonding": "shortest distance across 2.12 Å (Tc–O, the film's atom first); contacts within 1.17 times their covalent radii and 0.7 Å of both atoms' shortest: Tc–O 11.7 per nm² at 2.12–2.44 Å, Tc–Zn 8.7 per nm² at 2.64–3.01 Å", "structure": {"cell_A": [[0.041, 4.908, 0.0], [-13.983, 0.0, 0.0], [0.0, 0.0, 48.0]], "symbols": "O O Zn W O O O O W Zn O O O O Zn W O O O O W Zn O O O O Zn W O O O O W Zn O O O O Zn W O O O O W Zn O O O O Zn W O O O O W Zn O O O O Zn W O O O O W Zn O O O O Zn W O O O O W Zn O O O O Zn W O O O O W Zn O O O O Zn W O O O O W Zn O O O O Zn W O O O O W Zn O O O O Zn W O O O O W Zn O O O O Zn W O O O O W Zn O O Tc Tc Tc Tc Tc Tc Tc Tc Tc Tc Tc Tc Tc Tc Tc Tc Tc Tc Tc Tc Tc Tc Tc Tc Tc Tc Tc Tc Tc Tc Tc Tc Tc Tc Tc Tc Tc Tc Tc Tc Tc Tc Tc Tc Tc Tc Tc Tc Tc Tc Tc Tc Tc Tc Tc Tc Tc Tc Tc Tc", "substrate_atoms": 144, "positions_from_the_learned_potential_A": [[-8.09, 4.59, 7.02], [-5.84, 2.78, 7.02], [-9.32, 1.24, 7.56], [-6.97, 3.69, 8.07], [-8.01, 2.19, 8.59], [-5.96, 0.28, 8.59], [-5.96, 2.75, 9.77], [-7.97, 4.62, 9.77], [-6.98, 1.23, 10.24], [-4.63, 3.68, 10.99], [-5.79, 0.47, 11.34], [-8.18, 1.98, 11.34], [-8.15, 4.43, 12.72], [-5.77, 2.93, 12.72], [-9.31, 1.23, 13.04], [-6.96, 3.68, 13.83], [-7.99, 2.14, 14.27], [-5.97, 0.32, 14.27], [-5.95, 2.77, 15.47], [-7.97, 4.59, 15.47], [-6.98, 1.23, 15.91], [-4.63, 3.68, 16.7], [-5.79, 0.48, 17.02], [-8.17, 1.98, 17.02], [-8.15, 4.43, 18.41], [-5.77, 2.93, 18.41], [-9.31, 1.23, 18.72], [-6.96, 3.68, 19.52], [-7.99, 2.14, 19.96], [-5.97, 0.32, 19.96], [-5.95, 2.77, 21.16], [-7.97, 4.59, 21.16], [-6.98, 1.23, 21.6], [-4.63, 3.68, 22.39], [-5.79, 0.48, 22.71], [-8.17, 1.98, 22.71], [-8.14, 4.42, 24.12], [-5.76, 2.93, 24.15], [-9.29, 1.23, 24.32], [-6.97, 3.68, 25.23], [-8.01, 2.13, 25.68], [-5.98, 0.32, 25.67], [-5.98, 2.79, 26.9], [-8.01, 4.57, 26.88], [-7.0, 1.22, 27.26], [-4.65, 3.69, 28.07], [-5.83, 0.45, 28.4], [-8.13, 1.87, 28.57], [-3.43, 4.59, 7.02], [-1.18, 2.78, 7.02], [-4.66, 1.24, 7.56], [-2.31, 3.69, 8.07], [-3.35, 2.19, 8.59], [-1.3, 0.28, 8.59], [-1.3, 2.75, 9.77], [-3.31, 4.62, 9.77], [-2.32, 1.23, 10.24], [0.03, 3.68, 10.99], [-1.13, 0.47, 11.34], [-3.51, 1.98, 11.34], [-3.49, 4.43, 12.72], [-1.11, 2.93, 12.72], [-4.65, 1.23, 13.04], [-2.3, 3.68, 13.83], [-3.33, 2.14, 14.27], [-1.31, 0.32, 14.27], [-1.29, 2.77, 15.47], [-3.31, 4.59, 15.47], [-2.32, 1.23, 15.91], [0.03, 3.68, 16.7], [-1.13, 0.48, 17.02], [-3.51, 1.98, 17.02], [-3.49, 4.43, 18.41], [-1.11, 2.93, 18.41], [-4.65, 1.23, 18.72], [-2.3, 3.68, 19.52], [-3.33, 2.14, 19.96], [-1.31, 0.32, 19.96], [-1.29, 2.77, 21.16], [-3.31, 4.59, 21.16], [-2.32, 1.23, 21.6], [0.03, 3.68, 22.39], [-1.13, 0.48, 22.71], [-3.51, 1.98, 22.71], [-3.47, 4.45, 24.17], [-1.11, 2.95, 24.14], [-4.64, 1.23, 24.37], [-2.28, 3.7, 25.25], [-3.3, 2.15, 25.69], [-1.28, 0.34, 25.72], [-1.24, 2.8, 26.91], [-3.26, 4.59, 26.94], [-2.31, 1.26, 27.3], [-13.87, 3.62, 28.09], [-1.23, 0.7, 28.7], [-3.53, 2.04, 28.37], [-12.75, 4.59, 7.02], [-10.5, 2.78, 7.02], [0.0, 1.24, 7.56], [-11.63, 3.69, 8.07], [-12.67, 2.19, 8.59], [-10.62, 0.28, 8.59], [-10.62, 2.75, 9.77], [-12.63, 4.62, 9.77], [-11.64, 1.23, 10.24], [-9.29, 3.68, 10.99], [-10.45, 0.47, 11.34], [-12.84, 1.98, 11.34], [-12.81, 4.43, 12.72], [-10.43, 2.93, 12.72], [-13.97, 1.23, 13.04], [-11.62, 3.68, 13.83], [-12.65, 2.14, 14.27], [-10.64, 0.32, 14.27], [-10.62, 2.77, 15.47], [-12.63, 4.59, 15.47], [-11.64, 1.23, 15.91], [-9.29, 3.68, 16.7], [-10.45, 0.48, 17.02], [-12.83, 1.98, 17.02], [-12.81, 4.43, 18.41], [-10.43, 2.93, 18.41], [-13.97, 1.23, 18.72], [-11.62, 3.68, 19.52], [-12.65, 2.14, 19.96], [-10.64, 0.32, 19.96], [-10.62, 2.77, 21.16], [-12.63, 4.59, 21.16], [-11.64, 1.23, 21.6], [-9.29, 3.68, 22.39], [-10.45, 0.48, 22.71], [-12.83, 1.98, 22.71], [-12.82, 4.43, 24.07], [-10.43, 2.92, 24.07], [-0.01, 1.22, 24.33], [-11.63, 3.67, 25.15], [-12.66, 2.12, 25.59], [-10.61, 0.3, 25.58], [-10.56, 2.75, 26.78], [-12.67, 4.57, 26.79], [-11.62, 1.2, 27.12], [-9.34, 3.7, 28.06], [-10.61, 0.38, 28.37], [-12.65, 2.01, 28.36], [-10.92, 3.27, 40.98], [-12.31, 2.44, 38.95], [-10.92, 3.26, 36.78], [-12.32, 2.43, 34.66], [-10.92, 3.25, 32.42], [-12.35, 2.41, 30.39], [-13.72, 3.27, 40.98], [-1.12, 2.44, 38.95], [-13.72, 3.26, 36.78], [-1.12, 2.44, 34.67], [-13.7, 3.28, 32.42], [-1.13, 2.43, 30.46], [-12.34, 0.82, 40.98], [-13.69, 4.89, 38.95], [-12.34, 0.81, 36.78], [-13.69, 4.88, 34.66], [-12.33, 0.81, 32.42], [-13.82, 0.02, 30.41], [-2.53, 3.27, 40.98], [-3.92, 2.44, 38.95], [-2.53, 3.26, 36.78], [-3.92, 2.44, 34.68], [-2.53, 3.27, 32.46], [-3.87, 2.42, 30.41], [-1.15, 0.82, 40.98], [-2.5, 4.89, 38.95], [-1.15, 0.81, 36.78], [-2.52, 4.88, 34.67], [-1.17, 0.81, 32.53], [-2.52, 4.87, 30.46], [-5.33, 3.27, 40.98], [-6.72, 2.44, 38.95], [-5.33, 3.26, 36.78], [-6.71, 2.45, 34.68], [-5.3, 3.28, 32.45], [-6.74, 2.45, 30.48], [-3.95, 0.82, 40.98], [-5.3, 4.89, 38.95], [-3.95, 0.81, 36.78], [-5.3, 4.89, 34.68], [-3.95, 0.81, 32.46], [-5.37, 0.03, 30.42], [-8.12, 3.27, 40.98], [-9.51, 2.44, 38.95], [-8.12, 3.26, 36.78], [-9.53, 2.44, 34.68], [-8.12, 3.27, 32.48], [-9.37, 2.42, 30.42], [-6.74, 0.82, 40.98], [-8.1, 4.89, 38.95], [-6.75, 0.81, 36.78], [-8.11, 4.89, 34.67], [-6.71, 0.83, 32.51], [-8.15, 0.02, 30.52], [-9.54, 0.82, 40.98], [-10.89, 4.89, 38.95], [-9.54, 0.81, 36.78], [-10.91, 4.88, 34.67], [-9.58, 0.8, 32.5], [-10.86, 4.91, 30.41]], "relaxed_positions_A": [[-8.09, 4.59, 7.02], [-5.84, 2.78, 7.02], [-9.32, 1.24, 7.56], [-6.97, 3.69, 8.07], [-8.01, 2.19, 8.59], [-5.96, 0.28, 8.59], [-5.96, 2.75, 9.77], [-7.97, 4.62, 9.77], [-6.98, 1.23, 10.24], [-4.63, 3.68, 10.99], [-5.79, 0.47, 11.34], [-8.18, 1.98, 11.34], [-8.15, 4.43, 12.72], [-5.77, 2.93, 12.72], [-9.31, 1.23, 13.04], [-6.96, 3.68, 13.83], [-7.99, 2.14, 14.27], [-5.97, 0.32, 14.27], [-5.95, 2.77, 15.47], [-7.97, 4.59, 15.47], [-6.98, 1.23, 15.91], [-4.63, 3.68, 16.7], [-5.79, 0.48, 17.02], [-8.17, 1.98, 17.02], [-8.15, 4.43, 18.41], [-5.77, 2.93, 18.41], [-9.31, 1.23, 18.72], [-6.96, 3.68, 19.52], [-7.99, 2.14, 19.96], [-5.97, 0.32, 19.96], [-5.95, 2.77, 21.16], [-7.97, 4.59, 21.16], [-6.98, 1.23, 21.6], [-4.63, 3.68, 22.39], [-5.79, 0.48, 22.71], [-8.17, 1.98, 22.71], [-8.14, 4.42, 24.11], [-5.78, 2.91, 24.15], [-9.29, 1.23, 24.39], [-6.98, 3.66, 25.25], [-8.02, 2.12, 25.7], [-5.99, 0.29, 25.68], [-5.98, 2.77, 26.9], [-8.01, 4.55, 26.88], [-6.98, 1.19, 27.29], [-4.65, 3.67, 28.11], [-5.78, 0.44, 28.41], [-8.1, 1.77, 28.64], [-3.43, 4.59, 7.02], [-1.18, 2.78, 7.02], [-4.66, 1.24, 7.56], [-2.31, 3.69, 8.07], [-3.35, 2.19, 8.59], [-1.3, 0.28, 8.59], [-1.3, 2.75, 9.77], [-3.31, 4.62, 9.77], [-2.32, 1.23, 10.24], [0.03, 3.68, 10.99], [-1.13, 0.47, 11.34], [-3.51, 1.98, 11.34], [-3.49, 4.43, 12.72], [-1.11, 2.93, 12.72], [-4.65, 1.23, 13.04], [-2.3, 3.68, 13.83], [-3.33, 2.14, 14.27], [-1.31, 0.32, 14.27], [-1.29, 2.77, 15.47], [-3.31, 4.59, 15.47], [-2.32, 1.23, 15.91], [0.03, 3.68, 16.7], [-1.13, 0.48, 17.02], [-3.51, 1.98, 17.02], [-3.49, 4.43, 18.41], [-1.11, 2.93, 18.41], [-4.65, 1.23, 18.72], [-2.3, 3.68, 19.52], [-3.33, 2.14, 19.96], [-1.31, 0.32, 19.96], [-1.29, 2.77, 21.16], [-3.31, 4.59, 21.16], [-2.32, 1.23, 21.6], [0.03, 3.68, 22.39], [-1.13, 0.48, 22.71], [-3.51, 1.98, 22.71], [-3.49, 4.45, 24.14], [-1.13, 2.94, 24.11], [-4.65, 1.22, 24.45], [-2.28, 3.69, 25.24], [-3.32, 2.15, 25.68], [-1.29, 0.32, 25.68], [-1.25, 2.8, 26.87], [-3.28, 4.59, 26.91], [-2.31, 1.25, 27.29], [-13.89, 3.64, 28.12], [-1.16, 0.65, 28.58], [-3.49, 2.04, 28.39], [-12.75, 4.59, 7.02], [-10.5, 2.78, 7.02], [0.0, 1.24, 7.56], [-11.63, 3.69, 8.07], [-12.67, 2.19, 8.59], [-10.62, 0.28, 8.59], [-10.62, 2.75, 9.77], [-12.63, 4.62, 9.77], [-11.64, 1.23, 10.24], [-9.29, 3.68, 10.99], [-10.45, 0.47, 11.34], [-12.84, 1.98, 11.34], [-12.81, 4.43, 12.72], [-10.43, 2.93, 12.72], [-13.97, 1.23, 13.04], [-11.62, 3.68, 13.83], [-12.65, 2.14, 14.27], [-10.64, 0.32, 14.27], [-10.62, 2.77, 15.47], [-12.63, 4.59, 15.47], [-11.64, 1.23, 15.91], [-9.29, 3.68, 16.7], [-10.45, 0.48, 17.02], [-12.83, 1.98, 17.02], [-12.81, 4.43, 18.41], [-10.43, 2.93, 18.41], [-13.97, 1.23, 18.72], [-11.62, 3.68, 19.52], [-12.65, 2.14, 19.96], [-10.64, 0.32, 19.96], [-10.62, 2.77, 21.16], [-12.63, 4.59, 21.16], [-11.64, 1.23, 21.6], [-9.29, 3.68, 22.39], [-10.45, 0.48, 22.71], [-12.83, 1.98, 22.71], [-12.81, 4.44, 24.05], [-10.44, 2.92, 24.05], [-0.02, 1.22, 24.39], [-11.63, 3.68, 25.15], [-12.67, 2.14, 25.57], [-10.62, 0.3, 25.58], [-10.58, 2.77, 26.76], [-12.67, 4.57, 26.77], [-11.65, 1.22, 27.14], [-9.38, 3.72, 28.11], [-10.6, 0.45, 28.37], [-12.71, 1.99, 28.35], [-10.9, 3.3, 40.98], [-12.29, 2.46, 38.95], [-10.9, 3.29, 36.78], [-12.29, 2.44, 34.71], [-10.9, 3.28, 32.44], [-12.34, 2.43, 30.44], [-13.69, 3.3, 40.98], [-1.1, 2.46, 38.95], [-13.69, 3.29, 36.78], [-1.09, 2.45, 34.73], [-13.68, 3.31, 32.44], [-1.15, 2.47, 30.5], [-12.31, 0.85, 40.98], [-13.67, 4.92, 38.95], [-12.32, 0.84, 36.78], [-13.66, 4.89, 34.73], [-12.31, 0.84, 32.44], [-13.81, 0.09, 30.42], [-2.51, 3.3, 40.98], [-3.9, 2.46, 38.95], [-2.51, 3.29, 36.78], [-3.89, 2.44, 34.74], [-2.52, 3.31, 32.49], [-3.85, 2.42, 30.47], [-1.13, 0.85, 40.98], [-2.48, 4.92, 38.95], [-1.13, 0.84, 36.78], [-2.48, 4.9, 34.73], [-1.12, 0.85, 32.5], [-2.48, 4.93, 30.51], [-5.3, 3.3, 40.98], [-6.69, 2.46, 38.95], [-5.3, 3.29, 36.78], [-6.7, 2.45, 34.73], [-5.29, 3.31, 32.47], [-6.73, 2.47, 30.51], [-3.92, 0.85, 40.98], [-5.28, 4.92, 38.95], [-3.93, 0.84, 36.78], [-5.28, 4.89, 34.73], [-3.95, 0.85, 32.49], [-5.36, 0.06, 30.46], [-8.1, 3.3, 40.98], [-9.49, 2.46, 38.95], [-8.1, 3.29, 36.78], [-9.49, 2.45, 34.73], [-8.12, 3.31, 32.47], [-9.37, 2.44, 30.42], [-6.72, 0.85, 40.98], [-8.07, 4.92, 38.95], [-6.72, 0.84, 36.78], [-8.07, 4.9, 34.73], [-6.71, 0.86, 32.5], [-8.13, 0.08, 30.51], [-9.52, 0.85, 40.98], [-10.87, 4.92, 38.95], [-9.52, 0.84, 36.78], [-10.87, 4.89, 34.71], [-9.55, 0.84, 32.47], [-10.85, 4.93, 30.45]], "largest_force_eV_per_A": 0.035}, "run_times": ["structure search with the learned potential PET-MAD and D3 (204 atoms): 631 s on 16 vCPUs (AMD EPYC).", "r²SCAN+rVV10 potentials and edges of a bulk crystal in our DFT code (12 atoms): 11 s on 16 vCPUs (Intel Xeon).", "HSE06 band edges of a bulk crystal in our DFT code (12 atoms): 9 s on 16 vCPUs (AMD EPYC).", "r²SCAN+rVV10 relaxation of a slab in our DFT code, 3 runs (60 to 204 atoms): 105 to 2,530 s each on 16 vCPUs (AMD EPYC, Intel Xeon).", "r²SCAN+rVV10 single point of a slab in our DFT code (204 atoms): 422 s on 60 vCPUs (Intel Xeon).", "r²SCAN+rVV10 single point of a slab in our DFT code, 2 runs (60 to 144 atoms): 26 to 344 s each on 16 vCPUs (Intel Xeon)."]}